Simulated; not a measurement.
{"formula": "Sc4Ga5Al", "space_group": "P4/m", "property": "Bader charges", "method": {"name": "r²SCAN, with Bader's analysis of the density", "program": "our DFT code", "known_error": "In our tests on over 100 crystals, our DFT code's and VASP's mean charges of an element differed by 0.01 e in the median, and by about 0.3 e at most, in perchlorates, where our DFT code's match a calculation with all the electrons."}, "notes": ["Sites are numbered by element in the order of the structure's list, and are given only where an element's atoms differ by 0.05 e or more.", "A Bader charge is not an oxidation state: in a salt it's usually smaller, and in an alloy it also counts how the atoms share the space.", "Our own script averages the atoms' charges, and gives any maximum of the density on a bond between two like atoms of a non-metal or metalloid to those atoms.", "Electrons between the atoms, as in an electride, count as an atom's unless the density has a maximum there."], "values": {"mean_charges_e": {"Sc": 1.47, "Ga": -1.3, "Al": 0.59}, "charges_of_unlike_sites_e": {"Ga1": -0.64, "Ga2": -1.46}, "mean_basin_volumes_Å3": {"Sc": 12.2, "Ga": 23.9, "Al": 16.7}}, "structure": {"cell": {"a": 6.68, "c": 4.151}, "sites": [["Sc", "4j", 0.1709, 0.3288, 0], ["Ga", "1b", 0, 0, 0.5], ["Ga", "4k", 0.1317, 0.6312, 0.5], ["Al", "1d", 0.5, 0.5, 0.5]], "relaxed_in": "r²SCAN", "starting_structure": "a guess, made by putting other elements into another crystal's structure, and relaxing or resizing it with learned potentials"}, "ground_state": {"method": "r²SCAN", "program": "our DFT code", "energy_above_hull_meV_per_atom": 2, "magnetic_order": "none"}, "run_times": {"this_property": ["Our DFT code, r²SCAN single point with Bader charges (10 atoms, 504 k-points): 31 s on 4 vCPUs (AMD EPYC)."]}}